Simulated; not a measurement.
{"reaction": "Nb(OH)3Cl2 + H2O → Nb(OH)4Cl + HCl", "what": "Protolysis in the gas: the OH of H2O takes the place of Cl on Nb, and that leaves with its H.", "about": "One reaction of two uncharged molecules in the gas. The first is a precursor for atomic layer or chemical vapour deposition, a fragment of one or the product of its earlier exchanges, and the other a co-reactant, etchant, by-product or radical that it may meet. Such reactions run where doses overlap, and are only analogues of those on a surface. The reaction was listed by rule, so the same pair may react faster in another way, and its molecules may never have been made. Each is taken as a monomer, though some, such as BH3 and many of Al's, dimerise. Formulas show which atoms are joined, and no multiple bonds.", "method": {"program": "PySCF 2.15.1, in Gaussian basis sets with density fitting. Elements beyond Kr have scalar-relativistic core potentials, and lighter ones no relativity.", "search": "The learned potential OrbMol-v2 searched each molecule's shapes, conformers and spins. It sought the path from random guesses with the bonds half made, and by drawing the free molecules together, and followed each saddle down on both sides. Isomers of one complex are taken to interconvert freely.", "structures": "The lowest few forms of each molecule and the lowest path's saddles were relaxed in ωB97X-D3(BJ), in def2-TZVP with def2-SVP on C and H. So were that path's intermediates, and the reactants' complex and the deepest one where the potential binds them by over 34 kJ/mol, in one whole spin. That functional also gave the harmonic vibrations (by finite differences), the dipoles, the Mayer bond orders and the Hirshfeld charges, whose free atoms are spherical, spin-restricted Hartree–Fock ones.", "energies": "Single points on those structures in def2-TZVPD, with no counterpoise correction. ωB97M-V is the main method, and each molecule has the spin that is lowest in it. Open shells are unrestricted, and so is a singlet saddle, pair's complex or molecule with a partly filled d shell, where ωB97X-D3(BJ) finds that lower. Those states were tested for stability only in that functional, from which the others start. The d⁰ molecules of Cr, Ru and Os were tested too, unless a doubt says otherwise, but are taken as open shells only where all four functionals prefer that by 8 kJ/mol or more, since exact exchange favours it. Other singlet molecules are restricted and untested. r²SCAN has no exact exchange, and usually puts barriers too low. Spin–orbit coupling is left out, but for the levels of free O, OH and halogen atoms, which are from separate first-order PBE0 runs in our DFT code.", "CCSD(T)": "On restricted Hartree–Fock orbitals with a frozen core, in def2-TZVPP, plus MP2's change on going to def2-QZVPP. It isn't extrapolated to a complete basis. Transition metals' outer s and p shells, and the d shells of Ga to Br and In to I, are correlated in these valence bases with no counterpoise correction, which overbinds their saddles and complexes (by up to 26 kJ/mol, or 39%, in a few tests in MP2).", "thermal_terms": "Ideal gases at 1 bar, of rigid rotors with unscaled harmonic vibrations, each in one conformer. The entropy of modes under about 100 cm⁻¹ is damped by Grimme's formula. All the methods share these terms."}, "known_errors": ["Against measurements on small molecules, ωB97M-V missed three of our five marks. Its reaction enthalpies are off by 7 kJ/mol on average (8%) in 27 cases with no transition metal, which passed, and by 20 (24%) in 14 with one, which missed. Its 16 rates of abstraction are off threefold on average, which passed. Its 12 other rates are off twentyfold, and their changes between like cases by 106%, which missed. The worst are its only two of transition metals: Ti(NMe2)4 with NH3 is ten million times too slow, for no known reason, and Fe(CO)4 with H2, which changes spin, 20,000 times too fast. Its 20 activation energies are off by 7 kJ/mol (42%), which missed. In that order CCSD(T), which lacks that Ti case, is off by 6%, 16%, elevenfold, eightfold and 21%. Four more cases have no calculated rate. Nearly all the rates are of silanes and germanes, and none is of Mo, W, Ru, Rh or Ir, nor of an exchange between centres, a silylation, an addition to an oxo or a transfer of O.", "In 47 random cases with a rate, most of them small, a separate search from other random starts gave one over ten times higher in 1 (2%), by 300,000 times, and over ten times lower in 2.", "DFT refines only the potential's lowest saddle for a stage, unless that fails. "], "molecules": {"Nb(OH)3Cl2": {"spin": "singlet", "reacting_bonds": ["Nb–Cl 2.39 Å, order 0.88"], "charges_e": ["Nb +0.92"], "dipole_D": 1.81, "symmetry_number": 1}, "H2O": {"spin": "singlet", "reacting_bonds": ["H–O 0.96 Å, order 1.00"], "dipole_D": 2.05, "symmetry_number": 2}, "Nb(OH)4Cl": {"spin": "singlet", "reacting_bonds": ["Nb–O 1.89 Å, order 1.08"], "charges_e": ["Nb +0.98"], "dipole_D": 1.23, "symmetry_number": 2}, "HCl": {"spin": "singlet", "reacting_bonds": ["H–Cl 1.28 Å, order 0.99"], "dipole_D": 1.26, "symmetry_number": 1}}, "reaction_enthalpy_at_298_K_kJ_mol": {"ωB97M-V": 7.9, "PW6B95-D3(BJ)": 14.8, "PBE0-D3(BJ)": 16.0, "r²SCAN-D4": 12.9, "CCSD(T)": 12.5, "range": "8.1 kJ/mol, 63% of their mean size", "signs": "agree"}, "of_which_zero_point_kJ_mol": -7.3, "reaction_entropy_at_298_K_J_mol_K": -9.7, "ωB97M-V_reaction_free_energy_at_1_bar_kJ_mol": {"100 °C": 11.4, "200 °C": 12.1, "300 °C": 12.6, "400 °C": 12.9}, "paths": [{"whole_spin": "singlet", "tries": 372, "path": "The lowest found, which DFT didn't confirm whole, so it has no rate. A lower one may exist.", "stages": [{"saddle_between": "the reactants' complex and an intermediate that of the reacting bonds has only the old H–O and the new Nb–O, by descents in DFT", "imaginary_mode_cm-1": "116i", "enthalpy_over_the_free_reactants_at_298_K_kJ_mol": {"ωB97M-V": -7.1, "PW6B95-D3(BJ)": -1.2, "PBE0-D3(BJ)": -7.0, "r²SCAN-D4": -9.1, "CCSD(T)": -2.1, "range": "7.9 kJ/mol, of values near zero", "signs": "too near zero to tell"}, "of_which_zero_point_kJ_mol": 5.7, "entropy_at_298_K_J_mol_K": -158.7, "parting": ["Nb–Cl 3.28 Å, order 0.30", "H–O 1.01 Å, order 0.81"], "forming": ["Nb–O 2.23 Å, order 0.44", "H–Cl 1.95 Å, order 0.23"], "charge_on_the_first_reactants_atoms_e": -0.1, "structure_Å": "Nb 0.00 0.00 0.00; Cl 0.28 -1.87 -1.35; Cl 0.29 3.25 -0.34; O -1.60 0.91 -0.01; H -1.51 1.88 -0.11; O 1.60 0.73 0.53; H 1.61 1.72 0.42; O -0.33 -1.08 1.46; H -0.12 -1.91 1.91; O 0.30 0.94 -2.00; H 0.40 1.92 -1.76; H 1.03 0.65 -2.56"}, {"no_saddle_in_DFT": "The potential has one between an intermediate that of the reacting bonds has only the old H–O and the new Nb–O and the products' complex. DFT converged one from it, but its descents didn't reach those minima.", "electronic_energy_of_the_potentials_saddle_over_the_free_reactants_kJ_mol": {"ωB97M-V": -4.5, "PW6B95-D3(BJ)": 2.8, "PBE0-D3(BJ)": -9.6, "r²SCAN-D4": -15.9, "range": "18.7 kJ/mol, 228% of their mean size", "signs": "differ"}}], "lowest_complexes_found": [{"what": "the reactants' complex", "enthalpy_over_the_free_reactants_at_298_K_kJ_mol": {"ωB97M-V": -59.8, "PW6B95-D3(BJ)": -54.3, "PBE0-D3(BJ)": -52.8, "r²SCAN-D4": -57.6, "range": "7.0 kJ/mol, 12% of their mean size", "signs": "agree"}, "entropy_at_298_K_J_mol_K": -144.5, "parting": ["Nb–Cl 2.46 Å, order 0.83", "H–O 0.97 Å, order 0.94"], "forming": ["Nb–O 2.36 Å, order 0.33", "H–Cl 2.58 Å, order 0.03"], "charge_on_the_first_reactants_atoms_e": -0.17}, {"what": "an intermediate that of the reacting bonds has only the old H–O and the new Nb–O", "enthalpy_over_the_free_reactants_at_298_K_kJ_mol": {"ωB97M-V": -11.4, "PW6B95-D3(BJ)": -4.0, "PBE0-D3(BJ)": -13.0, "r²SCAN-D4": -16.0, "range": "12.0 kJ/mol, 108% of their mean size", "signs": "agree"}, "entropy_at_298_K_J_mol_K": -149.9, "parting": ["Nb–Cl 3.54 Å, order 0.17", "H–O 1.02 Å, order 0.79"], "forming": ["Nb–O 2.21 Å, order 0.45", "H–Cl 1.91 Å, order 0.27"], "charge_on_the_first_reactants_atoms_e": -0.1}]}], "run_times": ["search over shapes, conformers and spins, with the learned potential OrbMol-v2, 4 runs (2 to 10 atoms): 10 to 70 s each on 4 vCPUs (AMD EPYC, Intel Xeon).", "ωB97X-D3(BJ) relaxations and vibrations, and single points in four functionals, in PySCF, 2 runs (9 to 10 atoms): 724 to 1,146 s each on 8 vCPUs (AMD EPYC).", "ωB97X-D3(BJ) relaxations and vibrations, and single points in four functionals, in PySCF, 2 runs (2 to 3 atoms): 8 to 18 s each on 4 vCPUs (AMD EPYC).", "search for a reaction's path, with the learned potential OrbMol-v2, 2 runs (12 atoms): 250 to 573 s each on 16 vCPUs (AMD EPYC, Intel Xeon).", "ωB97X-D3(BJ) saddle search and vibrations, and single points in four functionals, in PySCF, 2 runs (12 atoms): 2,451 to 2,764 s each on 8 vCPUs (AMD EPYC, Intel Xeon).", "ωB97X-D3(BJ) relaxation of a complex, its vibrations, and single points in four functionals, in PySCF, 2 runs (12 atoms): 900 to 980 s each on 8 vCPUs (AMD EPYC).", "CCSD(T) in a triple-zeta basis, and MP2 in that and a quadruple-zeta one, in PySCF, 3 runs (9 to 12 atoms): 751 to 2,558 s each on 16 vCPUs (AMD EPYC).", "CCSD(T) in a triple-zeta basis, and MP2 in that and a quadruple-zeta one, in PySCF, 2 runs (2 to 3 atoms): 4 to 5 s each on 4 vCPUs (AMD EPYC)."]}